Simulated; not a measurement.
{"material": "P4₂/mnm Ti₂N(110) on Fm-3m ZrO₂(111)", "family": "metals on semiconductors and insulators", "design": {"substrate": "ZrO2 Fm-3m", "film": "Ti2N", "fit": 1}, "method": "One abrupt interface between two stoichiometric slabs in vacuum, at 0 K, with the film strained to the substrate. Each crystal was relaxed beforehand in r²SCAN+rVV10 in VASP. The learned potential PET-MAD ranked its faces and endings, and with D3 chose the arrangement, and but for a ferromagnet set the film's thinning and inner displacements and each slab's far face, which DFT holds as they are. r²SCAN+rVV10 in our DFT code (PAW, 480 eV, dipole correction) relaxed up to 6 Å on each side of the interface, and the same atoms of each slab alone, for up to three pairs of endings. The values are those of the pair with the highest work of separation less what its two cuts cost in the potential. Band edges are those of the unstrained bulk crystals in HSE06, plus any spin–orbit shift from r²SCAN in VASP, lined up by the atoms' potentials in each slab's middle, and followed to the interface along any field there.", "check_against_measurements": {"summary": "The barriers were compared with published measurements on 249 pairs, whatever face was measured and with a pair's two barriers related by its measured gap, and were 0.45 eV off for electrons and 0.53 for holes (root mean square), with the largest misses on wide gaps. Their differences between two substrates under one metal beat predicting none, though for electrons only narrowly without the gaps of over 5 eV, but those between two metals on one substrate didn't: they were 0.44 eV off against 0.38, though 70% of those measured at 0.2 eV or more had the right sign. The works were compared with those of 62 pairs, mostly from liquid drops on ceramics or glass and then raised by 28% (the median by which the solid metals' calculated surface energies exceed their liquids' measured surface tensions), and were 0.76 J/m² too high on average, most of all on nitrides, SiC and diamond, and their differences were worse than predicting none (1.04 against 0.54 J/m²). The dipole is unchecked. Where two metals' barriers were calculated to differ by 0.65 eV or more, the measured difference was typically a third of that, so a ranking of metals is the calculation's, and may not hold in real contacts. The 25 electron barriers that were calculated at 0.6 eV or less, with 1.5 eV or more for holes, were 0.5 eV too low on average. About a fifth of the library was added after this comparison: most of its magnets, ordered alloys and semimetals, every crystal of over 24 atoms, and those with Pr, Nd or a noble gas. Eleven electron barriers with those metals, seven of them Cr's, were then 0.77 eV off, or 0.43 without Cr on BN, which was 2.2 eV too low. Three more were stopped unfinished.", "properties": {"electron barrier": {"bar": "missed, with an error in a change of substrate of 0.63 eV, against a bar of 0.40 and 1.31 for predicting no change", "least_change_taken_as_resolved": "0.65 eV"}, "hole barrier": {"bar": "missed, with an error in a change of substrate of 0.80 eV, against a bar of 0.40 and 1.71 for predicting no change", "least_change_taken_as_resolved": "0.8 eV"}}, "failed": {"a barrier's change between two metals on one substrate": "an error of 0.44 eV, against a bar of 0.40 and 0.38 for predicting no change", "work of separation": "an error in a change of 1.04 J/m², against a bar of 0.45 and 0.54 for predicting no change"}}, "known_limit": "Against measurements of liquid metals on crystals with a gap, this method's works of separation did worse than predicting no change. They are those of ideal, clean faces, and can be many times the measured ones, above all on diamond, SiC and nitrides. Where a line on other endings gives only their values, their warnings weren't printed. Such an ending may have a field, charge in its bands, next to no gap or rearranged atoms, as about half of those in a test of junctions did. Our DFT code often warns that a k-mesh, which is shifted off Γ, lacks the crystal's symmetry. For 107 bulk crystals with that warning, the HSE06 gaps were within 0.1 eV of VASP's. Its effect on the slabs is untested.", "warnings": ["Nothing tests whether the two crystals would react, or whether this interface could be grown. Other faces, endings or oxygen contents can give very different values."], "substrate": {"formula": "ZrO2", "space_group": "Fm-3m", "lattice_lengths_A": [5.081, 5.081, 5.081], "face": "(111)", "cells_in_the_ending": 1, "outer_planes_before_relaxing": "O, Zr at 0.7 Å, O at 1.5 Å, O at 2.9 Å", "hse06_gap_eV": 5.0, "spin_orbit_coupling_included": true, "bare_ionisation_energy_eV": 7.88, "bare_electron_affinity_eV": 2.89}, "film": {"formula": "Ti2N", "space_group": "P4_2/mnm", "lattice_lengths_A": [4.933, 4.933, 3.024], "face": "(110)", "cells_in_the_ending": 1, "outer_planes_before_relaxing": "Ti, Ti at 0.7 Å, Ti₂N₂ at 2.1 Å", "bare_work_function_eV": 3.26}, "fit": "2 cells of Ti₂N(110) on 4 of ZrO₂(111), with [001] along [1-21], in 44.7 Å² and 132 atoms; the film is strained by +3.0% and +2.9% in the plane and −1.1% along its normal", "values": {"electron_barrier_eV": 0.84, "hole_barrier_eV": 4.15, "work_of_separation_J_per_m2": 2.35, "shortest_distance_across_A": 1.9, "interface_dipole_eV": -0.47}, "standard_errors": {}, "definitions": {"electron_barrier_eV": "The substrate's conduction edge less the Fermi level.", "hole_barrier_eV": "The Fermi level less the substrate's valence edge.", "work_of_separation_J_per_m2": "The energy to part the interface into two relaxed slabs, with the film still strained.", "shortest_distance_across_A": "The shortest distance between an atom of the substrate and one of the film.", "interface_dipole_eV": "How far joining raises the film's levels against the substrate's, from where a common vacuum level puts them."}, "search": ["the learned potential PET-MAD, with D3's dispersion, relaxed 30 placings of 3 pairs of endings, and has a work of separation of 2.82 J/m² for this one", "ZrO₂ ends, before relaxing and in one cell of its face, in O, Zr at 0.7 Å, O at 1.5 Å, O at 2.9 Å", "Ti₂N ends, before relaxing and in one cell of its face, in Ti, Ti at 0.7 Å, Ti₂N₂ at 2.1 Å"], "other_endings": ["in the same DFT with Ti₂N ending in Ti, Ti₂N₂ at 1.4 Å, Ti at 2.8 Å, which ranks 0.66 J/m² behind: electron barrier 0.88 eV, hole barrier 4.11 eV, dipole −0.10 eV and work of separation 1.61 J/m²", "in the same DFT with Ti₂N ending in Ti₂N₂, Ti at 1.4 Å, Ti at 2.1 Å, which ranks 0.83 J/m² behind: electron barrier 0.74 eV, hole barrier 4.25 eV, dipole −0.55 eV and work of separation 1.53 J/m²"], "bonding": "shortest distance across 1.90 Å (Ti–O, the film's atom first); contacts within 1.17 times their covalent radii and 0.7 Å of both atoms' shortest: Ti–O 8.9 per nm² at 1.90–2.02 Å", "structure": {"cell_A": [[0.0, 6.223, 0.0], [-7.185, 0.0, 0.0], [0.0, 0.0, 48.0]], "symbols": "O Zr O O Zr O O Zr O O Zr O O Zr O O Zr O O Zr O O Zr O O Zr O O Zr O O Zr O O Zr O O Zr O O Zr O O Zr O O Zr O O Zr O O Zr O O Zr O O Zr O O Zr O O Zr O O Zr O O Zr O O Zr O O Zr O O Zr O O Zr O Ti Ti N N Ti Ti Ti Ti N N Ti Ti Ti Ti N N Ti Ti Ti Ti N N Ti Ti Ti Ti N N Ti Ti Ti Ti N N Ti Ti Ti Ti N N Ti Ti Ti Ti N N Ti Ti", "substrate_atoms": 84, "positions_from_the_learned_potential_A": [[-3.59, 2.07, 7.44], [-3.59, 6.21, 8.23], [-1.79, 1.04, 8.97], [-3.59, 6.22, 10.38], [-1.8, 1.03, 11.13], [-3.59, 2.07, 11.86], [-1.8, 1.04, 13.33], [-3.59, 2.07, 14.06], [-3.59, 0.0, 14.79], [-3.59, 2.07, 16.26], [-3.59, 0.0, 16.99], [-1.8, 1.04, 17.73], [-3.59, 0.0, 19.19], [-1.8, 1.04, 19.93], [-3.59, 2.07, 20.66], [-1.8, 1.01, 22.16], [-3.6, 2.07, 22.82], [-3.63, 0.06, 23.66], [-3.6, 2.18, 25.11], [-3.59, 6.2, 25.8], [-1.93, 1.05, 26.76], [-5.39, 5.19, 7.44], [-5.39, 3.1, 8.23], [-3.59, 4.15, 8.97], [-5.39, 3.11, 10.38], [-3.6, 4.15, 11.13], [-5.39, 5.18, 11.86], [-3.59, 4.15, 13.33], [-5.39, 5.19, 14.06], [-5.39, 3.11, 14.79], [-5.39, 5.19, 16.26], [-5.39, 3.11, 16.99], [-3.59, 4.15, 17.73], [-5.39, 3.11, 19.19], [-3.59, 4.15, 19.93], [-5.39, 5.19, 20.66], [-3.58, 4.17, 22.18], [-5.38, 5.2, 22.82], [-5.43, 3.08, 23.56], [-5.31, 5.08, 25.14], [-5.46, 3.04, 25.7], [-3.2, 4.28, 26.87], [-7.18, 2.07, 7.44], [-0.0, 6.21, 8.23], [-5.39, 1.04, 8.97], [-7.18, 6.22, 10.38], [-5.39, 1.03, 11.13], [-7.18, 2.07, 11.86], [-5.39, 1.04, 13.33], [0.0, 2.07, 14.06], [-0.0, 0.0, 14.79], [0.0, 2.07, 16.26], [-0.0, 0.0, 16.99], [-5.39, 1.04, 17.73], [-0.0, 0.0, 19.19], [-5.39, 1.04, 19.93], [0.0, 2.07, 20.66], [-5.38, 1.02, 22.12], [-7.18, 2.07, 22.8], [-7.11, 0.01, 23.64], [-0.05, 2.07, 25.1], [-0.04, 6.19, 25.78], [-5.38, 1.02, 26.48], [-1.79, 5.19, 7.44], [-1.8, 3.1, 8.23], [-7.18, 4.15, 8.97], [-1.8, 3.11, 10.38], [-0.0, 4.15, 11.13], [-1.8, 5.18, 11.86], [-0.0, 4.15, 13.33], [-1.8, 5.19, 14.06], [-1.8, 3.11, 14.79], [-1.8, 5.19, 16.26], [-1.8, 3.11, 16.99], [-0.0, 4.15, 17.73], [-1.8, 3.11, 19.19], [0.0, 4.15, 19.93], [-1.8, 5.19, 20.66], [-0.02, 4.17, 22.16], [-1.79, 5.19, 22.81], [-1.79, 3.09, 23.6], [-1.8, 5.22, 25.01], [-1.81, 3.12, 25.71], [-0.04, 4.18, 26.58], [-3.98, 2.67, 40.36], [-1.11, 2.67, 40.35], [-2.54, 1.12, 40.56], [-6.14, 2.67, 40.36], [-6.13, 1.12, 39.18], [-2.55, 1.12, 38.43], [-0.42, 2.67, 37.05], [-4.67, 2.67, 37.06], [-6.14, 1.12, 37.1], [-2.55, 2.67, 37.04], [-2.54, 1.12, 35.69], [-6.14, 1.12, 35.03], [-4.01, 2.67, 33.63], [-1.08, 2.68, 33.63], [-2.55, 1.12, 33.63], [-6.14, 2.68, 33.63], [-6.13, 1.12, 32.29], [-2.53, 1.12, 31.56], [-0.41, 2.65, 30.24], [-4.66, 2.7, 30.26], [-6.12, 1.13, 30.32], [-2.54, 2.68, 30.07], [-2.36, 1.11, 28.76], [-5.79, 1.09, 28.36], [-3.98, 5.79, 40.36], [-1.11, 5.78, 40.35], [-2.54, 4.23, 40.56], [-6.14, 5.78, 40.36], [-6.13, 4.23, 39.18], [-2.55, 4.23, 38.43], [-0.42, 5.78, 37.05], [-4.67, 5.78, 37.06], [-6.14, 4.23, 37.1], [-2.55, 5.79, 37.04], [-2.54, 4.23, 35.69], [-6.14, 4.23, 35.03], [-4.01, 5.78, 33.63], [-1.08, 5.79, 33.63], [-2.55, 4.23, 33.63], [-6.14, 5.79, 33.63], [-6.17, 4.23, 32.3], [-2.53, 4.23, 31.56], [-0.4, 5.8, 30.24], [-4.66, 5.76, 30.28], [-6.13, 4.23, 30.31], [-2.53, 5.8, 30.09], [-2.74, 4.25, 28.78], [-6.43, 4.29, 28.34]], "relaxed_positions_A": [[-3.59, 2.07, 7.44], [-3.59, 6.21, 8.23], [-1.79, 1.04, 8.97], [-3.59, 6.22, 10.38], [-1.8, 1.03, 11.13], [-3.59, 2.07, 11.86], [-1.8, 1.04, 13.33], [-3.59, 2.07, 14.06], [-3.59, 0.0, 14.79], [-3.59, 2.07, 16.26], [-3.59, 0.0, 16.99], [-1.8, 1.04, 17.73], [-3.59, 0.0, 19.19], [-1.8, 1.04, 19.93], [-3.59, 2.07, 20.66], [-1.76, 0.98, 22.14], [-3.62, 2.11, 22.86], [-3.68, 0.19, 23.65], [-3.6, 2.25, 25.17], [-3.63, 6.22, 25.81], [-1.99, 1.08, 26.78], [-5.39, 5.19, 7.44], [-5.39, 3.1, 8.23], [-3.59, 4.15, 8.97], [-5.39, 3.11, 10.38], [-3.6, 4.15, 11.13], [-5.39, 5.18, 11.86], [-3.59, 4.15, 13.33], [-5.39, 5.19, 14.06], [-5.39, 3.11, 14.79], [-5.39, 5.19, 16.26], [-5.39, 3.11, 16.99], [-3.59, 4.15, 17.73], [-5.39, 3.11, 19.19], [-3.59, 4.15, 19.93], [-5.39, 5.19, 20.66], [-3.57, 4.23, 22.17], [-5.36, 5.21, 22.91], [-5.45, 3.0, 23.49], [-4.9, 4.83, 25.05], [-5.53, 2.98, 25.73], [-2.9, 4.46, 26.96], [-7.18, 2.07, 7.44], [-0.0, 6.21, 8.23], [-5.39, 1.04, 8.97], [-7.18, 6.22, 10.38], [-5.39, 1.03, 11.13], [-7.18, 2.07, 11.86], [-5.39, 1.04, 13.33], [0.0, 2.07, 14.06], [0.0, 0.0, 14.79], [0.0, 2.07, 16.26], [0.0, 0.0, 16.99], [-5.39, 1.04, 17.73], [0.0, 0.0, 19.19], [-5.39, 1.04, 19.93], [0.0, 2.07, 20.66], [-5.42, 0.99, 22.06], [-7.18, 2.01, 22.83], [-7.04, -0.0, 23.76], [-0.14, 2.12, 25.09], [-0.28, 6.36, 26.01], [-5.48, 0.9, 26.35], [-1.79, 5.19, 7.44], [-1.8, 3.1, 8.23], [-7.18, 4.15, 8.97], [-1.8, 3.11, 10.38], [-0.0, 4.15, 11.13], [-1.8, 5.18, 11.86], [0.0, 4.15, 13.33], [-1.8, 5.19, 14.06], [-1.8, 3.11, 14.79], [-1.8, 5.19, 16.26], [-1.8, 3.11, 16.99], [0.0, 4.15, 17.73], [-1.8, 3.11, 19.19], [0.0, 4.15, 19.93], [-1.8, 5.19, 20.66], [-0.02, 4.19, 22.14], [-1.75, 5.18, 22.83], [-1.81, 3.1, 23.56], [-1.86, 5.27, 24.94], [-1.83, 3.22, 25.71], [0.09, 4.33, 26.4], [-3.93, 2.74, 40.36], [-1.07, 2.74, 40.36], [-2.5, 1.18, 40.57], [-6.09, 2.74, 40.36], [-6.09, 1.18, 39.18], [-2.5, 1.18, 38.44], [-0.38, 2.74, 37.06], [-4.63, 2.74, 37.06], [-6.09, 1.18, 37.1], [-2.5, 2.74, 37.04], [-2.5, 1.18, 35.69], [-6.09, 1.18, 35.03], [-3.97, 2.74, 33.64], [-1.04, 2.75, 33.64], [-2.5, 1.19, 33.64], [-6.1, 2.74, 33.64], [-6.1, 1.18, 32.26], [-2.49, 1.19, 31.58], [-0.38, 2.73, 30.25], [-4.63, 2.75, 30.24], [-6.1, 1.19, 30.25], [-2.5, 2.73, 30.13], [-2.39, 1.21, 28.76], [-5.75, 1.18, 28.3], [-3.93, 5.85, 40.36], [-1.07, 5.85, 40.36], [-2.5, 4.29, 40.57], [-6.09, 5.85, 40.36], [-6.09, 4.3, 39.18], [-2.5, 4.29, 38.44], [-0.38, 5.85, 37.06], [-4.63, 5.85, 37.06], [-6.09, 4.3, 37.1], [-2.5, 5.85, 37.04], [-2.5, 4.3, 35.69], [-6.09, 4.3, 35.03], [-3.97, 5.85, 33.64], [-1.04, 5.86, 33.64], [-2.5, 4.3, 33.64], [-6.1, 5.85, 33.64], [-6.09, 4.3, 32.26], [-2.51, 4.3, 31.59], [-0.36, 5.86, 30.23], [-4.63, 5.83, 30.23], [-6.08, 4.3, 30.25], [-2.49, 5.88, 30.12], [-2.57, 4.32, 28.83], [-6.49, 4.29, 28.28]], "largest_force_eV_per_A": 0.065}, "run_times": ["structure search with the learned potential PET-MAD and D3 (132 atoms): 630 s on 16 vCPUs (AMD EPYC).", "r²SCAN+rVV10 potentials and edges of a bulk crystal in our DFT code (3 atoms): 3 s on 16 vCPUs (AMD EPYC).", "HSE06 band edges of a bulk crystal in our DFT code (3 atoms): 7 s on 16 vCPUs (Intel Xeon).", "r²SCAN+rVV10 relaxation of a slab in our DFT code, 7 runs (48 to 132 atoms): 37 to 2,016 s each on 16 vCPUs (AMD EPYC, Intel Xeon).", "r²SCAN+rVV10 single point of a slab in our DFT code, 3 runs (132 atoms): 142 to 186 s each on 60 vCPUs (AMD EPYC).", "r²SCAN+rVV10 single point of a slab in our DFT code, 4 runs (48 to 84 atoms): 36 to 102 s each on 16 vCPUs (AMD EPYC)."]}